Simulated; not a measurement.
{"formula": "CoNb2S4", "space_group": "Pnnm", "property": "plasma frequency and Fermi velocity", "method": {"name": "r²SCAN", "program": "The DFT code and BoltzTraP2 26.3.1", "known_error": "In our tests on 28 metals, its plasma frequencies missed the measured ones by 13% in the median and were mostly too high, most of all in the magnets Fe and FeSn, at 1.7 and 2.6 times the measured."}, "notes": ["BoltzTraP2 interpolated the bands from 216 irreducible k-points. The sums over the Fermi surface are at 300 K, without spin–orbit coupling. The plasma frequency is Drude's, unscreened. All electrons are taken to have one mean free path λ, which isn't calculated. Correlations that make electrons heavier are left out.", "These are the figures of the magnetic order that is given, and can change much with that order.", "The remaining notes are on the crystal's structure and ground state.", "r²SCAN can give a metal moments that are too large, or that the real one lacks, and can choose the wrong order."], "caution": "Some of these results are doubtful; see the notes after them.", "structure": {"cell": {"a": 5.809, "b": 11.946, "c": 3.368}, "sites": [["Co", "2a", 0, 0, 0], ["Nb", "4g", 0.0052, 0.2517, 0], ["S", "4g", 0.3289, 0.6195, 0], ["S", "4g", 0.3283, 0.8804, 0]], "relaxed_in": "r²SCAN", "starting_structure": "a guess, made by putting other elements into another crystal's structure, and relaxing or resizing it with learned potentials"}, "values": {"plasma_frequency_eV": 0.84, "rms_fermi_velocity_1e5_m_per_s": 1.55, "resistivity_times_mean_free_path_1e-16_ohm_m2": 123, "lowest_plasma_frequency_eV": 0.72, "highest_plasma_frequency_eV": 1.02, "resistivity_times_mean_free_path_along_best_axis_1e-16_ohm_m2": 85.4, "resistivity_times_mean_free_path_along_worst_axis_1e-16_ohm_m2": 191}, "ground_state": {"method": "r²SCAN", "program": "dft", "energy_above_hull_meV_per_atom": 0, "magnetic_order": "antiferromagnetic"}, "notes_on_the_results": {"notes": ["The plasma frequency is 1.02 eV along b, 0.74 along c and 0.72 along a, with a root mean square of 0.84. On their own k-mesh, these sums have 0.19 states per eV and atom at the Fermi level.", "The resistivity times λ is 85.4 × 10⁻¹⁶ Ω m² along b, 136 along c and 191 along a, with a harmonic mean of 123.", "In this method it has few carriers, whose number rests on a slight overlap of the bands, so these figures are only rough.", "The remaining notes are on the crystal's structure and ground state.", "The ground state's bands, in r²SCAN, touch or overlap only slightly, and that functional can close a real gap."]}, "run_times": {"this_property": ["r²SCAN single point with band energies, 5 runs (28 atoms, 180 k-points, spin-polarised): from 58 s (bands at 42 k-points) to 5.0 min (bands at 320 k-points) on 16 vCPUs (AMD EPYC), summing to 15 min.", "BoltzTraP2, band interpolation and Boltzmann transport, 3 runs (28 atoms, 14 bands): from 2 s (42 irreducible k-points) to 2 s (216 irreducible k-points) on 4 vCPUs (AMD EPYC), summing to 6 s.", "Together these used 4.1 vCPU-hours."]}}